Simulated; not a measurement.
{"formula": "RaSc2(SeO3)4", "space_group": "P-1", "property": "orbital make-up of the electronic states", "method": {"name": "r²SCAN, with Löwdin's projections of the states", "program": "our DFT code", "known_error": "In our tests on 61 crystals, our DFT code and VASP agreed within 0.05 eV on a centre and 1 point on a share nine times in ten, but another choice of orbitals often changes a share by 10 to 60% of itself, and typically moves a centre by 0.1 eV, or by 0.3 for an early metal's d and 0.7 for a metal's p."}, "notes": ["Our DFT code projects the states on free atoms' orbitals, made orthogonal by Löwdin's method, and our own script averages over energy, so counts and shares are approximate.", "A shell's centre is the mean energy of the middle 80% of its filled states, over all its element's atoms, and its marks are the means around their 10% and 90% points. Its count includes its share of the bonds, so a formally empty shell has one too.", "What a shell has below the lowest energy that is counted, as in the 2s bands of N, O and F, is left out, so its count can be short.", "Energies are from the valence-band top, and states are counted down to −12 eV. A shell may have gaps between its marks, so its centre is a mean and needn't be a level. Weight in a distant band can pull a mark far out, and the centre too.", "The shares of the highest filled and the lowest empty state are means over any states that are degenerate with them. Those within 0.3 eV can differ, since a flatter band nearby can outweigh that state.", "The rest of the states lies in shells that aren't named, such as most elements' outer s, or in no orbital, as between the atoms. Most metals' empty p shells aren't projected on, so their neighbours' counts and shares take in part of that weight.", "The empty d shell of Ra is projected on for the shares, and not for the counts.", "The d shells of Ra and Sc are wide enough to take in part of the neighbours' states, so their weight in the filled states can be too high.", "These states are calculated without spin–orbit coupling, which would split Se 4p.", "The remaining notes are on the crystal's structure and ground state.", "Nearly all the compounds of Ra from which the hull is built are copies of like elements' compounds, so a missing competing phase is likelier than usual.", "The gap in r²SCAN is typically 20 to 30% too narrow, by our tests."], "values": {"filled_shells": {"Sc 3d": {"electrons_per_atom": 1.2, "centre_eV": -3.14, "lower_mark_eV": -6.8, "upper_mark_eV": -1.0}, "Se 4p": {"electrons_per_atom": 2.1, "centre_eV": -4.75, "lower_mark_eV": -6.0, "upper_mark_eV": -1.1}, "O 2p": {"electrons_per_atom": 4.9, "centre_eV": -2.51, "lower_mark_eV": -5.9, "upper_mark_eV": -0.7}}, "shares_within_0.3_eV_of_the_valence_band_top_percent": {"O 2p": 72, "Se 4p": 12, "Ra 6d": 2, "Sc 3d": 1, "the rest": 13}, "shares_within_0.3_eV_of_the_conduction_band_bottom_percent": {"Sc 3d": 45, "Se 4p": 29, "O 2p": 10, "Ra 6d": 3, "the rest": 12}, "shares_of_the_highest_filled_state_percent": {"O 2p": 72, "Se 4p": 13, "the rest": 15}, "shares_of_the_lowest_empty_state_percent": {"Sc 3d": 49, "Se 4p": 33, "O 2p": 7, "the rest": 11}}, "structure": {"cell": {"a": 5.404, "b": 7.11, "c": 8.085, "alpha": 85.84, "beta": 89.78, "gamma": 85.63}, "sites": [["Ra", "1a", 0, 0, 0], ["Sc", "1b", 0, 0, 0.5], ["Sc", "1e", 0.5, 0.5, 0], ["Se", "2i", -0.0031, 0.4499, 0.2637], ["Se", "2i", 0.4789, 0.2032, 0.6832], ["O", "2i", 0.0216, 0.7143, 0.5771], ["O", "2i", 0.168, 0.6381, 0.8912], ["O", "2i", 0.2483, 0.932, 0.3073], ["O", "2i", 0.273, 0.0365, 0.675], ["O", "2i", 0.2935, 0.4059, 0.2016], ["O", "2i", 0.4463, 0.2438, 0.8891]], "relaxed_in": "r²SCAN", "starting_structure": "a guess, made by putting other elements into another crystal's structure, with its cell estimated from like compounds, by learned potentials and a fit to DFT's volumes"}, "ground_state": {"method": "r²SCAN", "program": "our DFT code", "energy_above_hull_meV_per_atom": 0, "magnetic_order": "none"}, "run_times": {"this_property": ["Our DFT code, r²SCAN single point with density of states, 2 runs (19 atoms, 60 k-points, 616-point k-mesh for the density of states): 2.2 min each on 16 vCPUs (Intel Xeon).", "Of these, the runs added for the analysis of the shells (methods run: r²SCAN) used 35 vCPU-minutes.", "Of these, the runs added for the analysis of the band edges (methods run: r²SCAN) used 35 vCPU-minutes.", "A calculation may also rest on runs that weren't added for it."]}}